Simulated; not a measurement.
{"material": "F-43m ZnS(110) on Pmmm KAuO₂(011)", "family": "junctions of semiconductors and insulators", "design": {"substrate": "KAuO2", "film": "ZnS", "fit": 1}, "method": "One abrupt interface between two stoichiometric slabs in vacuum, at 0 K, with the film strained to the substrate. Each crystal was relaxed beforehand in r²SCAN+rVV10 in VASP. The learned potential PET-MAD ranked its faces and endings, and with D3 chose the arrangement, and but for a ferromagnet set the film's thinning and inner displacements and each slab's far face, which DFT holds as they are. r²SCAN+rVV10 in our DFT code (PAW, 480 eV, dipole correction) relaxed up to 6 Å on each side of the interface, and the same atoms of each slab alone, for up to three pairs of endings. The values are those of the pair with the highest work of separation less what its two cuts cost in the potential. Band edges are those of the unstrained bulk crystals in HSE06, plus any spin–orbit shift from r²SCAN in VASP, lined up by the atoms' potentials in each slab's middle, and followed to the interface along any field there.", "check_against_measurements": {"summary": "The valence offsets were compared with published measurements on 103 pairs, whatever face was measured, and the conduction offsets on 40, many of them derived from measured gaps. They were 0.91 and 0.93 eV off (root mean square). Half of the valence offsets were within 0.38 eV, but 19 missed by over 1 eV, and the worst by 3.9 eV. Sorted afterwards, those with a face that is said to be made neutral by a partly filled plane, or with a warning of a field, did no better than predicting no change, and those with a gap of over 6 eV were about 1.2 eV off. The work and the dipole are unchecked. About a fifth of the library was added after this comparison: most of its magnets, ordered alloys and semimetals, every crystal of over 24 atoms, and those with Pr, Nd or a noble gas.", "properties": {"valence offset": {"bar": "missed, with a mean error in a change of 0.92 eV, against a bar of 0.35 and 1.76 for predicting no change", "least_change_taken_as_resolved": "0.95 eV"}, "conduction offset": {"bar": "missed, with a mean error in a change of 0.70 eV, against a bar of 0.35 and 1.42 for predicting no change", "least_change_taken_as_resolved": "0.95 eV"}}}, "known_limit": "Our DFT code often warns that a k-mesh, which is shifted off Γ, lacks the crystal's symmetry. For 107 bulk crystals with that warning, the HSE06 gaps were within 0.1 eV of VASP's. Its effect on the slabs is untested.", "warnings": ["Nothing tests whether the two crystals would react, or whether this interface could be grown. Other faces, endings or oxygen contents can give very different values."], "substrate": {"formula": "KAuO2", "space_group": "Pmmm", "lattice_lengths_A": [3.025, 3.519, 5.806], "face": "(011)", "cells_in_the_ending": 1, "outer_planes_before_relaxing": "O, KAu at 0.7 Å, O at 1.4 Å", "hse06_gap_eV": 2.9, "spin_orbit_coupling_included": true, "bare_ionisation_energy_eV": 6.01, "bare_electron_affinity_eV": 3.11}, "film": {"formula": "ZnS", "space_group": "F-43m", "lattice_lengths_A": [5.37, 5.37, 5.37], "face": "(110)", "cells_in_the_ending": 1, "outer_planes_before_relaxing": "ZnS, ZnS at 1.9 Å", "hse06_gap_eV": 3.4, "spin_orbit_coupling_included": true, "bare_ionisation_energy_eV": 6.78, "bare_electron_affinity_eV": 3.38}, "fit": "3 cells of ZnS(110) on 3 of KAuO₂(011), with [1-1-2] along [01-1], in 61.6 Å² and 156 atoms; the film is strained by +3.2% and −2.4% in the plane and −0.3% along its normal", "values": {"valence_offset_eV": 0.16, "conduction_offset_eV": 0.67, "work_of_separation_J_per_m2": 0.42, "shortest_distance_across_A": 2.04, "interface_dipole_eV": 0.93, "alignment": "staggered (type II), with the lower conduction edge in KAuO₂ and the higher valence edge in ZnS"}, "standard_errors": {}, "definitions": {"valence_offset_eV": "The film's valence edge less the substrate's.", "conduction_offset_eV": "The film's conduction edge less the substrate's.", "work_of_separation_J_per_m2": "The energy to part the interface into two relaxed slabs, with the film still strained.", "shortest_distance_across_A": "The shortest distance between an atom of the substrate and one of the film.", "interface_dipole_eV": "How far joining raises the film's levels against the substrate's, from where a common vacuum level puts them."}, "search": ["the learned potential PET-MAD, with D3's dispersion, relaxed 32 placings, and has a work of separation of 0.44 J/m² for this one", "KAuO₂ ends, before relaxing and in one cell of its face, in O, KAu at 0.7 Å, O at 1.4 Å", "ZnS ends, before relaxing and in one cell of its face, in ZnS, ZnS at 1.9 Å"], "other_endings": [], "bonding": "shortest distance across 2.04 Å (Zn–O, the film's atom first); contacts within 1.17 times their covalent radii and 0.7 Å of both atoms' shortest: Zn–O 1.6 per nm² at 2.04 Å, S–K 3.2 per nm² at 3.13–3.43 Å, Zn–K 1.6 per nm² at 3.80 Å", "structure": {"cell_A": [[0.0, 6.789, 0.0], [-9.075, 0.0, 0.0], [0.0, 0.0, 56.0]], "symbols": "O K Au O O K Au O O K Au O O K Au O O K Au O O K Au O O K Au O O K Au O O K Au O O K Au O O K Au O O K Au O O K Au O O K Au O O K Au O O K Au O O K Au O O K Au O O K Au O O K Au O O K Au O O K Au O O K Au O O K Au O Zn S Zn S Zn S Zn S Zn S Zn S Zn S Zn S Zn S Zn S Zn S Zn S Zn S Zn S Zn S Zn S Zn S Zn S Zn S Zn S Zn S Zn S Zn S Zn S Zn S Zn S Zn S Zn S Zn S Zn S", "substrate_atoms": 96, "positions_from_the_learned_potential_A": [[-4.53, 1.45, 7.17], [-6.04, 6.14, 7.73], [-6.05, 2.68, 7.63], [-4.53, 3.92, 8.13], [-4.54, 6.4, 10.06], [-6.05, 4.16, 10.65], [-6.05, 0.76, 10.72], [-4.54, 1.93, 11.35], [-4.54, 4.59, 12.99], [-6.05, 2.33, 13.68], [-6.05, 5.73, 13.68], [-4.54, 0.08, 14.37], [-4.54, 2.76, 16.0], [-6.05, 0.51, 16.69], [-6.05, 3.9, 16.69], [-4.54, 5.04, 17.38], [-4.54, 0.94, 19.01], [-6.05, 5.47, 19.7], [-6.05, 2.08, 19.7], [-4.54, 3.22, 20.39], [-4.54, 5.9, 22.01], [-6.05, 3.65, 22.71], [-6.05, 0.25, 22.71], [-4.54, 1.4, 23.4], [-4.54, 4.06, 25.04], [-6.05, 1.81, 25.66], [-6.06, 5.23, 25.68], [-4.55, 6.38, 26.33], [-4.54, 2.15, 28.11], [-6.1, 6.73, 28.7], [-6.09, 3.38, 28.53], [-4.6, 4.59, 29.11], [-1.51, 1.45, 7.17], [-3.02, 6.14, 7.73], [-3.02, 2.68, 7.63], [-1.51, 3.92, 8.13], [-1.51, 6.4, 10.06], [-3.02, 4.16, 10.65], [-3.02, 0.76, 10.72], [-1.51, 1.93, 11.35], [-1.51, 4.59, 12.99], [-3.02, 2.33, 13.68], [-3.02, 5.73, 13.68], [-1.51, 0.08, 14.37], [-1.51, 2.76, 16.0], [-3.02, 0.51, 16.69], [-3.02, 3.9, 16.69], [-1.51, 5.04, 17.38], [-1.51, 0.94, 19.01], [-3.02, 5.47, 19.7], [-3.02, 2.08, 19.7], [-1.51, 3.22, 20.39], [-1.51, 5.9, 22.01], [-3.02, 3.65, 22.71], [-3.02, 0.25, 22.71], [-1.51, 1.4, 23.4], [-1.52, 4.03, 25.12], [-3.03, 1.81, 25.76], [-3.03, 5.21, 25.72], [-1.52, 6.33, 26.44], [-1.56, 2.04, 28.42], [-3.08, 6.67, 28.65], [-3.08, 3.3, 28.85], [-1.54, 4.4, 29.61], [-7.56, 1.45, 7.17], [-9.07, 6.14, 7.73], [-9.07, 2.68, 7.63], [-7.56, 3.92, 8.13], [-7.56, 6.4, 10.06], [-9.07, 4.16, 10.65], [-9.07, 0.76, 10.72], [-7.56, 1.93, 11.35], [-7.56, 4.59, 12.99], [0.0, 2.33, 13.68], [0.0, 5.73, 13.68], [-7.56, 0.08, 14.37], [-7.56, 2.76, 16.0], [0.0, 0.51, 16.69], [0.0, 3.9, 16.69], [-7.56, 5.04, 17.38], [-7.56, 0.94, 19.01], [0.0, 5.47, 19.7], [0.0, 2.08, 19.7], [-7.56, 3.22, 20.39], [-7.56, 5.9, 22.01], [0.0, 3.65, 22.71], [0.0, 0.25, 22.71], [-7.56, 1.4, 23.4], [-7.57, 4.07, 25.02], [-0.01, 1.79, 25.72], [-0.0, 5.21, 25.72], [-7.56, 6.41, 26.3], [-7.63, 2.16, 28.03], [-0.07, 6.68, 28.86], [-0.04, 3.31, 28.75], [-7.61, 4.62, 28.81], [-7.26, 6.09, 48.26], [-8.13, 1.29, 48.83], [-7.45, 2.35, 46.91], [-8.16, 4.6, 46.81], [-7.45, 5.76, 44.91], [-5.13, 5.74, 44.95], [-7.45, 2.36, 43.04], [-8.16, 4.6, 43.04], [-7.45, 5.75, 41.15], [-8.16, 1.2, 41.15], [-7.45, 2.36, 39.26], [-8.16, 4.6, 39.26], [-7.45, 5.75, 37.36], [-5.14, 5.73, 37.36], [-7.44, 2.38, 35.51], [-8.19, 4.6, 35.51], [-7.48, 5.79, 33.63], [-5.15, 5.67, 33.66], [-7.24, 2.75, 32.18], [-8.08, 4.76, 31.72], [-1.21, 1.56, 48.26], [-2.08, 3.55, 48.83], [-1.4, 4.62, 46.91], [-2.11, 0.07, 46.81], [-1.4, 1.24, 44.91], [-8.15, 1.22, 44.95], [-1.4, 4.62, 43.04], [-2.11, 0.07, 43.04], [-1.4, 1.23, 41.15], [-2.11, 3.47, 41.15], [-1.4, 4.62, 39.26], [-2.11, 0.07, 39.26], [-1.4, 1.23, 37.36], [-8.16, 1.2, 37.36], [-1.43, 4.61, 35.42], [-2.09, 0.08, 35.45], [-1.4, 1.24, 33.51], [-8.17, 1.24, 33.61], [-1.31, 4.72, 31.61], [-2.09, 0.13, 31.61], [-4.23, 3.82, 48.26], [-5.11, 5.81, 48.83], [-4.42, 0.09, 46.91], [-5.14, 2.34, 46.81], [-4.42, 3.5, 44.91], [-2.1, 3.48, 44.95], [-4.43, 0.1, 43.04], [-5.14, 2.34, 43.04], [-4.43, 3.49, 41.15], [-5.14, 5.73, 41.15], [-4.43, 0.1, 39.26], [-5.14, 2.34, 39.26], [-4.43, 3.49, 37.36], [-2.11, 3.47, 37.36], [-4.4, 0.1, 35.51], [-5.12, 2.34, 35.45], [-4.39, 3.44, 33.49], [-2.09, 3.49, 33.46], [-4.24, 0.34, 32.22], [-5.13, 2.3, 31.58]], "relaxed_positions_A": [[-4.53, 1.45, 7.17], [-6.04, 6.14, 7.73], [-6.05, 2.68, 7.63], [-4.53, 3.92, 8.13], [-4.54, 6.4, 10.06], [-6.05, 4.16, 10.65], [-6.05, 0.76, 10.72], [-4.54, 1.93, 11.35], [-4.54, 4.59, 12.99], [-6.05, 2.33, 13.68], [-6.05, 5.73, 13.68], [-4.54, 0.08, 14.37], [-4.54, 2.76, 16.0], [-6.05, 0.51, 16.69], [-6.05, 3.9, 16.69], [-4.54, 5.04, 17.38], [-4.54, 0.94, 19.01], [-6.05, 5.47, 19.7], [-6.05, 2.08, 19.7], [-4.54, 3.22, 20.39], [-4.54, 5.9, 22.01], [-6.05, 3.65, 22.71], [-6.05, 0.25, 22.71], [-4.54, 1.4, 23.4], [-4.53, 4.07, 25.02], [-6.05, 1.82, 25.67], [-6.05, 5.23, 25.66], [-4.54, 6.38, 26.32], [-4.53, 2.15, 28.1], [-6.1, 6.73, 28.69], [-6.08, 3.39, 28.52], [-4.59, 4.59, 29.11], [-1.51, 1.45, 7.17], [-3.02, 6.14, 7.73], [-3.02, 2.68, 7.63], [-1.51, 3.92, 8.13], [-1.51, 6.4, 10.06], [-3.02, 4.16, 10.65], [-3.02, 0.76, 10.72], [-1.51, 1.93, 11.35], [-1.51, 4.59, 12.99], [-3.02, 2.33, 13.68], [-3.02, 5.73, 13.68], [-1.51, 0.08, 14.37], [-1.51, 2.76, 16.0], [-3.02, 0.51, 16.69], [-3.02, 3.9, 16.69], [-1.51, 5.04, 17.38], [-1.51, 0.94, 19.01], [-3.02, 5.47, 19.7], [-3.02, 2.08, 19.7], [-1.51, 3.22, 20.39], [-1.51, 5.9, 22.01], [-3.02, 3.65, 22.71], [-3.02, 0.25, 22.71], [-1.51, 1.4, 23.4], [-1.51, 4.03, 25.11], [-3.03, 1.82, 25.76], [-3.03, 5.2, 25.72], [-1.51, 6.33, 26.44], [-1.56, 2.05, 28.43], [-3.08, 6.67, 28.64], [-3.07, 3.31, 28.84], [-1.54, 4.42, 29.6], [-7.56, 1.45, 7.17], [-9.07, 6.14, 7.73], [-9.07, 2.68, 7.63], [-7.56, 3.92, 8.13], [-7.56, 6.4, 10.06], [-9.07, 4.16, 10.65], [-9.07, 0.76, 10.72], [-7.56, 1.93, 11.35], [-7.56, 4.59, 12.99], [0.0, 2.33, 13.68], [0.0, 5.73, 13.68], [-7.56, 0.08, 14.37], [-7.56, 2.76, 16.0], [0.0, 0.51, 16.69], [0.0, 3.9, 16.69], [-7.56, 5.04, 17.38], [-7.56, 0.94, 19.01], [0.0, 5.47, 19.7], [0.0, 2.08, 19.7], [-7.56, 3.22, 20.39], [-7.56, 5.9, 22.01], [0.0, 3.65, 22.71], [0.0, 0.25, 22.71], [-7.56, 1.4, 23.4], [-7.57, 4.08, 25.01], [-0.01, 1.79, 25.72], [0.0, 5.21, 25.72], [-7.56, 6.4, 26.29], [-7.63, 2.16, 28.01], [-0.06, 6.7, 28.86], [-0.03, 3.32, 28.74], [-7.6, 4.62, 28.82], [-7.26, 6.09, 48.27], [-8.13, 1.28, 48.84], [-7.45, 2.35, 46.91], [-8.17, 4.6, 46.82], [-7.45, 5.76, 44.91], [-5.13, 5.74, 44.96], [-7.45, 2.36, 43.05], [-8.17, 4.6, 43.05], [-7.45, 5.75, 41.16], [-8.17, 1.2, 41.16], [-7.45, 2.36, 39.26], [-8.17, 4.6, 39.26], [-7.45, 5.75, 37.37], [-5.14, 5.73, 37.37], [-7.44, 2.38, 35.52], [-8.19, 4.6, 35.51], [-7.49, 5.79, 33.64], [-5.16, 5.67, 33.67], [-7.26, 2.74, 32.17], [-8.09, 4.76, 31.72], [-1.21, 1.56, 48.27], [-2.08, 3.55, 48.84], [-1.4, 4.61, 46.91], [-2.12, 0.07, 46.82], [-1.4, 1.24, 44.91], [-8.16, 1.22, 44.96], [-1.4, 4.62, 43.05], [-2.12, 0.07, 43.05], [-1.4, 1.22, 41.16], [-2.12, 3.47, 41.16], [-1.4, 4.62, 39.26], [-2.12, 0.07, 39.26], [-1.4, 1.22, 37.37], [-8.17, 1.2, 37.37], [-1.43, 4.61, 35.43], [-2.1, 0.08, 35.45], [-1.41, 1.24, 33.52], [-8.18, 1.24, 33.62], [-1.32, 4.72, 31.61], [-2.1, 0.13, 31.61], [-4.24, 3.82, 48.27], [-5.11, 5.81, 48.84], [-4.43, 0.09, 46.91], [-5.14, 2.33, 46.82], [-4.42, 3.5, 44.91], [-2.11, 3.48, 44.96], [-4.43, 0.09, 43.05], [-5.14, 2.33, 43.05], [-4.43, 3.49, 41.16], [-5.14, 5.73, 41.16], [-4.43, 0.09, 39.26], [-5.14, 2.33, 39.26], [-4.43, 3.49, 37.37], [-2.12, 3.47, 37.37], [-4.41, 0.1, 35.52], [-5.12, 2.34, 35.46], [-4.39, 3.44, 33.5], [-2.09, 3.48, 33.47], [-4.24, 0.33, 32.23], [-5.13, 2.3, 31.59]], "largest_force_eV_per_A": 0.017}, "run_times": ["structure search with the learned potential PET-MAD and D3 (156 atoms): 323 s on 16 vCPUs (AMD EPYC).", "r²SCAN+rVV10 potentials and edges of a bulk crystal in our DFT code, 2 runs (2 to 4 atoms): 4 to 5 s each on 16 vCPUs (AMD EPYC).", "HSE06 band edges of a bulk crystal in our DFT code, 2 runs (2 to 4 atoms): 8 to 9 s each on 16 vCPUs (Intel Xeon).", "r²SCAN+rVV10 relaxation of a slab in our DFT code, 3 runs (60 to 156 atoms): 28 to 270 s each on 16 vCPUs (AMD EPYC).", "r²SCAN+rVV10 single point of a slab in our DFT code, 3 runs (60 to 156 atoms): 36 to 333 s each on 16 vCPUs (AMD EPYC)."]}